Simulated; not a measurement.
{"property": "local vibrational modes of a defect", "host": "4H-SiC", "formula": "SiC", "defect": "Si on a site of C", "symbol": "Si_C", "charge": "+1", "space_group_of_the_host": "P6_3mc", "series": ["Local modes of an atom on a site of C in 4H-SiC", "Local modes of Si_C in 4H-SiC, by charge", "Local modes of Si_C(+1) across hosts"], "method": "Every value is calculated by DFT, and not measured, in the plane-wave PAW program VASP 6.6.1, and is in the meta-GGA r²SCAN unless it's under another method's name. The cell has 160 sites, on the lattice of r²SCAN in our DFT code, with one mean-value k-point, a cutoff of 500 eV and the PAW files C_GW_new and Si. Its charge has a uniform background, and its forces no correction for that. Each run began with a rough one in PBEsol, from neutral atoms, whose mismatch in charge can set off a BRMIX warning there. The form and spin that it starts from were the lowest at this charge in HSE06, in a search of many sites, shapes and spins in our DFT code, on an earlier build, in which this charge is stable for some Fermi levels. That leaves out states whose carrier spreads into the host's bands. Such a search misses a lower form in about 4% of cases. r²SCAN relaxed that start, and moved the light atom (Si#1) by ±0.02 Å along three axes. The other force constants began as the perfect supercell's in r²SCAN, with guessed springs for new bonds. Those that a local mode needs were then calculated, by further moves along it, until at least 95% of it lay along calculated moves. That analysis is by our own code. To compare methods, the GGAs PBEsol and RPBE were each set to relax the defect in that cell, and to move it there along the highest of those modes, up to three (only the highest of a degenerate set), allowing for a small change in their shape. All keep that one lattice. Each method's own would change its values. There is no dispersion term, spin–orbit coupling, temperature or zero-point expansion of the lattice.", "lab_check": "For modes of heavier atoms, r²SCAN passed a check against 45 measured lines in semiconductors, with none in an oxide. It found no mode for one. Its harmonic values of the rest were 2.0% off on average and 9% at worst, and its changes between defects in one host were 8% off, with the right sign in 269 of the 270 that were over 3%. HSE06 was about 2% off, and PBEsol and RPBE 3 to 4% too low. Over both H and heavier atoms, 45 isotope shifts were 4.6% off. Most of the measured lines were read in abstracts, reviews and tables, and no mode in a gap of the host's bands was among them.", "known_error": "Most defects' modes in such crystals differ by under 3% between this cell and a smaller one. But among those for which the smaller was given up, as here, they differed by up to 15%, and no cell larger than this one was tried. Harder PAW files at 950 eV changed 115 defects' modes by 0.5% on average and 7% at most. Moving every atom changed three defects' by at most 0.2%. A mode near a band's edge can count as local in one cell and not in another, and one can be missed if it's weakly localised, above all in a gap, or if it lies mostly on a displaced neighbour. Under 1,000 cm⁻¹ HSE06's values, which come from its forces, are now and then rough. ", "definitions": "A local mode here lies outside the perfect crystal's phonon bands (over 1% above their top, or in a gap and 2.5% clear of them), and has at least 30% of its kinetic energy on the light atoms and their neighbours. The defect's other atoms may have modes of their own, which are given apart, and only where they were calculated and lie over 2% above the bands. The point group is that of the atoms within about 3 Å of the defect, to 0.05 Å. Modes that it makes degenerate are given as one, at their mean, since the cell's shape and its k-points can split them, and can lower the point group too. Wavenumbers are harmonic unless they're called anharmonic, and are for each element's commonest isotope. Whether a mode shows in infrared absorption or Raman scattering isn't calculated. A light atom's force constants and own wavenumbers are with every other atom held, along its three principal axes, and aren't lines of a spectrum. Its quartiles are those of the wavenumbers among which its kinetic energy along that axis is shared once all atoms move. Inside the host's bands these are rough, since they rest mostly on the perfect crystal's force constants, and are no sharp lines. A small v is a vacancy.", "notes": ["A smaller cell, of 96 sites, was tried first and given up. A light atom's bond came out 1.7% off the search's.", "In a cell of 96 sites with one k-point its structure, its electrons or its highest mode changed, so the methods aren't compared there, and HSE06 wasn't run.", "Its values may then still depend on the cell's size and the k-points."], "structure_in_r²SCAN": {"shape": "One Si lies on a 4-fold site of C, with 4 Si at 2.15 to 2.20 Å.", "point_group": "within 0.15 Å of C3v", "atoms_Å": {"Si#1": "0.000 0.000 0.000", "Si#2": "0.020 0.023 -2.153", "Si#3": "-1.756 -0.987 0.768", "Si#4": "1.798 -0.962 0.781", "Si#5": "0.041 2.059 0.786"}, "largest_force_left_eV/Å": 0.004}, "electrons_in_r²SCAN": {"net_spin_μB": 1, "moments_in_the_atoms'_spheres_μB": {"Si#1": 0.12}, "least_gap_within_one_spin_at_the_k_point_eV": 0.32, "energies_of_other_net_spins_above_it_unrelaxed_eV": {"3 μB": 2.88}}, "top_of_the_host's_phonon_bands_in_r²SCAN": "956 cm⁻¹, from the force constants of a perfect cell of 160 sites. Those lack the long-range field of the longest longitudinal optical waves, which may lie higher, or in a gap. Without that field a gap among the optical bands can also close, and a mode in it then isn't listed.", "local_modes": [{"r²SCAN_wavenumber_cm⁻¹": 670, "degeneracy": 1, "lies": "in the gap between the host's phonon bands, from 627 to 740 cm⁻¹", "shares_of_its_kinetic_energy": {"Si#1": 0.45, "Si#2": 0.23, "Si#3": 0.16}, "moves_for_a_longest_of_1": {"Si#1": "-0.33 -0.27 0.90", "Si#2": "0.02 0.01 -0.72", "Si#3": "0.46 0.28 -0.24", "Si#4": "-0.08 0.06 -0.07"}, "changes_of_bonds_with_those_moves": {"Si#1–Si#2": 1.63, "Si#1–Si#3": -1.31, "Si#1–Si#4": -0.28, "Si#1–Si#5": -0.1}, "direction_of_Si#1's_move": "25° from the c axis", "isotopes_in_r²SCAN": [{"change": "³⁰Si in place of ²⁸Si at Si#1", "wavenumber_cm⁻¹": 660, "shift_cm⁻¹": -10.0}], "by_method_cm⁻¹": {"r²SCAN": 670, "PBEsol": 649, "RPBE": 657}, "methods'_range_as_%_of_their_mean": 3.1}], "light_atoms_in_r²SCAN": [{"atom": "Si#1", "neighbours_Å": {"Si#2": 2.153, "Si#3": 2.156, "Si#4": 2.184, "Si#5": 2.204}, "principal_axes": [{"axis": "-0.28 -0.21 0.94", "force_constant_eV/Å²": 27.8, "own_wavenumber_cm⁻¹": 520, "quartiles_cm⁻¹": [250, 570, 670]}, {"axis": "0.81 0.46 0.35", "force_constant_eV/Å²": 23.8, "own_wavenumber_cm⁻¹": 481, "quartiles_cm⁻¹": [220, 490, 640]}, {"axis": "-0.51 0.86 0.04", "force_constant_eV/Å²": 16.9, "own_wavenumber_cm⁻¹": 405, "quartiles_cm⁻¹": [210, 310, 530]}]}], "bonds_by_method_Å": {"mean from Si#1 to Si#2, Si#3, Si#4 and Si#5": {"r²SCAN": 2.174, "PBEsol": 2.181, "RPBE": 2.178}}, "host_crystal": {"primitive_cell_Å": ["3.0779 0.0000 0.0000", "-1.5390 2.6655 0.0000", "0.0000 0.0000 10.0772"], "supercell_matrices": {"160 sites": [[0, 4, 0], [2, -1, -1], [-5, -2, 0]]}}, "run_times": ["r²SCAN relaxation, force constants and local modes, in VASP, in the small cell (96 atoms): 2,338 s on 16 vCPUs (AMD EPYC).", "r²SCAN relaxation, force constants and local modes, in VASP, in the main cell (160 atoms): 6,677 s on 16 vCPUs (AMD EPYC).", "r²SCAN relaxation and displacements, in VASP, in the small cell (96 atoms): 1,243 s on 16 vCPUs (AMD EPYC).", "PBEsol relaxation and displacements, in VASP, in the main cell (160 atoms): 1,201 s on 16 vCPUs (AMD EPYC).", "RPBE relaxation and displacements, in VASP, in the main cell (160 atoms): 1,006 s on 16 vCPUs (Intel Xeon).", "r²SCAN single point at another spin, in VASP, in the main cell (160 atoms): 288 s on 16 vCPUs (AMD EPYC)."]}